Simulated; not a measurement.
{"material": "Pca2₁ Bi₂MoO₆(100) on Fd-3m MgAl₂O₄(110)", "family": "junctions of semiconductors and insulators", "design": {"substrate": "MgAl2O4", "film": "Bi2MoO6", "fit": 1}, "method": "One abrupt interface between two stoichiometric slabs in vacuum, at 0 K, with the film strained to the substrate. Indices are on the axes of each space group's standard setting. Each crystal was relaxed beforehand in r²SCAN+rVV10 in VASP. The learned potential PET-MAD ranked its faces and endings, and with D3 chose the arrangement, and but for magnetic metals and some other magnets set the film's thinning and inner displacements and each slab's far face, which DFT holds as they are. r²SCAN+rVV10 in our DFT code (PAW, 480 eV, dipole correction) relaxed up to 6 Å on each side of the interface, and the same atoms of each slab alone, for up to three pairs of endings. The values are those of the pair with the highest work of separation less the cost of its two cuts, which is the potential's less what the bare slabs gain in DFT. Band edges are those of the unstrained bulk crystals in HSE06, plus any spin–orbit shift from r²SCAN in VASP, lined up by the atoms' potentials in each slab's middle, and followed to the interface along any field there.", "check_against_measurements": {"summary": "The valence offsets were compared with published measurements on 103 pairs, whatever face was measured, and the conduction offsets on 40, many of them derived from measured gaps. They were 0.91 and 0.93 eV off (root mean square). Half of the valence offsets were within 0.38 eV, but 19 missed by over 1 eV, and the worst by 3.9 eV. Sorted afterwards, those with a face that is said to be made neutral by a partly filled plane, or with a warning of a field, did no better than predicting no change, and those with a gap of over 6 eV were about 1.2 eV off. The work and the dipole are unchecked. About a fifth of the library was added after this comparison: most of its magnets, ordered alloys and semimetals, every crystal of over 24 atoms, and those with Pr, Nd or a noble gas.", "properties": {"valence offset": {"bar": "missed, with a mean error in a change of 0.92 eV, against a bar of 0.35 and 1.76 for predicting no change", "least_change_taken_as_resolved": "0.95 eV"}, "conduction offset": {"bar": "missed, with a mean error in a change of 0.70 eV, against a bar of 0.35 and 1.42 for predicting no change", "least_change_taken_as_resolved": "0.95 eV"}}}, "known_limit": "Our DFT code often warns that a k-mesh, which is shifted off Γ, lacks the crystal's symmetry. For 107 bulk crystals with that warning, the HSE06 gaps were within 0.1 eV of VASP's. Its effect on the slabs is untested.", "warnings": ["Only those faces of Bi₂MoO₆ that have small cells were tried, so it may have one of lower energy.", "Nothing tests how far the two crystals would react in time, or whether this interface could be grown. Other faces, endings or oxygen contents can give very different values."], "caution": "Some of these results are doubtful; see the notes after them.", "substrate": {"formula": "MgAl2O4", "space_group": "Fd-3m", "lattice_lengths_A": [8.062, 8.062, 8.062], "face": "(110)", "cells_in_the_ending": 1, "outer_planes_before_relaxing": "AlO, O at 0.3 Å, Mg₂Al₂O₄ at 1.6 Å, Al₂O₂ at 2.9 Å (the cut goes through a plane of Al₂O₂, and leaves it partly filled, with AlO)", "on_the_relaxed_bare_face": "each element's outermost atom lies at a depth of 0.0 Å for O, 0.3 Å for Al and 1.2 Å for Mg", "hse06_gap_eV": 7.27, "r2scan_rvv10_gap_without_spin_orbit_coupling_eV": 6.22, "spin_orbit_coupling_included": false, "bare_ionisation_energy_eV": 8.06, "bare_electron_affinity_eV": 0.79}, "film": {"formula": "Bi2MoO6", "space_group": "Pca2_1", "lattice_lengths_A": [5.474, 16.184, 5.473], "face": "(100)", "cells_in_the_ending": 1, "outer_planes_before_relaxing": "O₃, O at 0.6 Å, Bi₂O₂ at 1.4 Å, Bi₂Mo₂ at 1.7 Å (the cut goes through a plane of O₆, and leaves it partly filled, with O₃)", "on_the_relaxed_bare_face": "each element's outermost atom lies at a depth of 0.0 Å for O, 0.7 Å for Bi and 1.3 Å for Mo", "note": "The lattice lengths are the unstrained crystal's, and the bare levels the strained film's.", "hse06_gap_eV": 3.05, "r2scan_rvv10_gap_without_spin_orbit_coupling_eV": 2.25, "spin_orbit_coupling_included": true, "bare_ionisation_energy_eV": 7.64, "bare_electron_affinity_eV": 4.6}, "fit": "1 cell of Bi₂MoO₆(100) on 2 of MgAl₂O₄(110), with [001] along [1-10], in 91.9 Å² and 322 atoms; the film is strained by +4.2% and −0.4% in the plane and +0.2% along its normal", "values": {"valence_offset_eV": 0.6, "conduction_offset_eV": -3.63, "work_of_separation_J_per_m2": 1.88, "shortest_distance_across_A": 1.83, "interface_dipole_eV": 0.18, "alignment": "straddling (type I), with the lower conduction edge in Bi₂MoO₆ and the higher valence edge in Bi₂MoO₆"}, "standard_errors": {}, "definitions": {"valence_offset_eV": "The film's valence edge less the substrate's.", "conduction_offset_eV": "The film's conduction edge less the substrate's.", "work_of_separation_J_per_m2": "The energy to part the interface into two relaxed slabs, with the film still strained.", "shortest_distance_across_A": "The shortest distance between an atom of the substrate and one of the film.", "interface_dipole_eV": "How far joining raises the film's levels against the substrate's, from where a common vacuum level puts them."}, "search": ["the learned potential PET-MAD, with D3's dispersion, relaxed 48 placings of 3 pairs of endings, and has a work of separation of 1.89 J/m² for this one", "MgAl₂O₄ ends, before relaxing and in one cell of its face, in AlO, O at 0.3 Å, Mg₂Al₂O₄ at 1.6 Å, Al₂O₂ at 2.9 Å (the cut goes through a plane of Al₂O₂, and leaves it partly filled, with AlO)", "Bi₂MoO₆ ends, before relaxing and in one cell of its face, in O₃, O at 0.6 Å, Bi₂O₂ at 1.4 Å, Bi₂Mo₂ at 1.7 Å (the cut goes through a plane of O₆, and leaves it partly filled, with O₃)"], "other_endings": ["in the same DFT with Bi₂MoO₆ ending in another arrangement of the same planes, which ranks 0.48 J/m² behind: valence offset +0.40 eV, conduction offset −3.83 eV, dipole −0.19 eV and work of separation 1.38 J/m², with a bare ionisation energy of 7.47 eV for Bi₂MoO₆ and O–Al nearest across (its joined cell's furthest atom, of O, moved 2.24 Å; less sure, for a rearranged joined cell and a rearranged bare slab)", "in the same DFT with Bi₂MoO₆ ending in O, BiO at 0.8 Å, BiMoO at 1.2 Å, O₅ at 2.4 Å (the cut goes through a plane of O₄, and leaves it partly filled, with O), which ranks 0.91 J/m² behind: valence offset +0.98 eV, conduction offset −3.25 eV, dipole −0.22 eV and work of separation 0.86 J/m², with a bare ionisation energy of 6.86 eV for Bi₂MoO₆ and O–Al nearest across (its joined cell's furthest atom, of O, moved 0.95 Å)"], "bonding": "shortest distance across 1.83 Å (O–Al, the film's atom first); contacts within 1.17 times their covalent radii and 0.7 Å of both atoms' shortest: O–Al 6.5 per nm² at 1.83–2.11 Å, O–Mg 2.2 per nm² at 1.91–1.93 Å, Mo–O 2.2 per nm² at 1.96–2.16 Å, Bi–O 3.3 per nm² at 2.18–2.40 Å", "structure": {"cell_A": [[5.7, 0.0, 0.0], [0.0, 16.123, 0.0], [0.0, 0.0, 53.76]], "symbols": "O Al O Mg Mg Al Al O O O O O O Al Al O O Mg Mg Al Al O O O O O O Al Al O O Mg Mg Al Al O O O O O O Al Al O O Mg Mg Al Al O O O O O O Al Al O O Mg Mg Al Al O O O O O O Al Al O O Mg Mg Al Al O O O O O O Al Al O O Mg Mg Al Al O O O O O Al O O Al O Mg Mg Al Al O O O O O O Al Al O O Mg Mg Al Al O O O O O O Al Al O O Mg Mg Al Al O O O O O O Al Al O O Mg Mg Al Al O O O O O O Al Al O O Mg Mg Al Al O O O O O O Al Al O O Mg Mg Al Al O O O O O O Al Al O O Mg Mg Al Al O O O O O Al O O O O O O O Bi Bi Mo Mo Bi Bi O O O O O O O O O O O O Bi Bi Mo Mo Bi Bi O O O O O O O O O O O O Bi Bi Mo Mo Bi Bi O O O O O O O O O O O O Bi Bi Mo Mo Bi Bi O O O O O O O O O O O O Bi Bi Mo Mo Bi Bi O O O O O O O O O O O O Bi Bi Mo Mo Bi Bi O O O O O O O O O O O O Bi Bi Mo Mo Bi Bi O O O O O O", "substrate_atoms": 196, "positions_from_the_learned_potential_A": [[3.7, 4.55, 7.31], [3.01, 3.0, 7.65], [2.93, 1.2, 7.52], [2.95, 5.98, 8.51], [5.48, 4.13, 8.57], [1.57, 0.89, 8.79], [4.17, 0.88, 8.93], [4.21, 2.74, 8.98], [4.38, 7.2, 8.83], [1.48, 2.97, 8.58], [1.4, 7.17, 8.72], [2.78, 1.15, 10.14], [0.07, 0.91, 9.85], [0.06, 6.99, 10.01], [2.87, 3.04, 10.28], [2.86, 4.9, 10.26], [0.0, 5.12, 10.23], [0.01, 1.99, 11.52], [2.85, 16.04, 11.62], [4.29, 5.06, 11.55], [1.42, 5.05, 11.54], [1.26, 6.92, 11.55], [1.56, 3.14, 11.58], [4.46, 6.94, 11.57], [4.14, 3.13, 11.63], [5.7, 5.15, 12.83], [2.85, 4.93, 12.83], [2.85, 3.02, 12.98], [5.7, 7.05, 12.98], [0.0, 0.9, 13.14], [2.85, 1.12, 13.14], [2.85, 6.05, 14.41], [5.7, 4.03, 14.41], [1.43, 1.01, 14.41], [4.28, 1.01, 14.41], [4.12, 2.91, 14.41], [4.43, 7.16, 14.41], [1.58, 2.91, 14.41], [1.27, 7.16, 14.41], [2.85, 1.12, 15.68], [5.7, 0.9, 15.68], [0.0, 7.05, 15.83], [2.85, 3.02, 15.83], [2.85, 4.93, 15.99], [5.7, 5.15, 15.99], [5.7, 2.02, 17.26], [2.85, 0.0, 17.26], [4.28, 5.04, 17.26], [1.43, 5.04, 17.26], [1.27, 6.95, 17.26], [1.58, 3.13, 17.26], [4.43, 6.95, 17.26], [4.12, 3.13, 17.26], [0.0, 5.15, 18.53], [2.85, 4.93, 18.53], [2.85, 3.02, 18.68], [0.0, 7.05, 18.68], [5.7, 0.9, 18.84], [2.85, 1.12, 18.84], [2.85, 6.05, 20.11], [0.0, 4.03, 20.11], [1.43, 1.01, 20.11], [4.28, 1.01, 20.11], [4.12, 2.91, 20.11], [4.43, 7.16, 20.11], [1.58, 2.91, 20.11], [1.27, 7.16, 20.11], [2.85, 1.12, 21.38], [0.0, 0.9, 21.38], [0.0, 7.05, 21.53], [2.85, 3.02, 21.53], [2.85, 4.93, 21.69], [0.0, 5.15, 21.69], [5.68, 2.01, 22.97], [2.83, 16.1, 22.97], [4.28, 5.08, 22.95], [1.42, 5.05, 22.95], [1.29, 6.95, 22.97], [1.56, 3.14, 22.91], [4.45, 6.96, 22.92], [4.12, 3.15, 22.95], [0.0, 5.16, 24.22], [2.85, 4.92, 24.21], [2.81, 3.03, 24.32], [0.08, 7.04, 24.47], [5.54, 0.95, 24.59], [2.8, 1.17, 24.47], [3.02, 6.04, 25.78], [5.55, 4.02, 25.74], [1.35, 0.95, 25.64], [4.14, 0.98, 25.85], [3.97, 2.93, 25.88], [4.44, 7.24, 25.64], [1.39, 2.9, 25.64], [1.43, 7.18, 25.91], [2.67, 1.18, 27.03], [2.48, 3.09, 27.03], [2.66, 4.87, 27.32], [3.7, 12.61, 7.31], [3.01, 11.06, 7.65], [2.93, 9.26, 7.52], [2.95, 14.05, 8.51], [5.48, 12.19, 8.57], [1.57, 8.95, 8.79], [4.17, 8.94, 8.93], [4.21, 10.8, 8.98], [4.38, 15.27, 8.83], [1.48, 11.03, 8.58], [1.4, 15.23, 8.72], [2.78, 9.21, 10.14], [0.07, 8.97, 9.85], [0.06, 15.05, 10.01], [2.87, 11.1, 10.28], [2.86, 12.96, 10.26], [0.0, 13.18, 10.23], [0.01, 10.05, 11.52], [2.85, 7.97, 11.62], [4.29, 13.12, 11.55], [1.42, 13.11, 11.54], [1.26, 14.99, 11.55], [1.56, 11.2, 11.58], [4.46, 15.0, 11.57], [4.14, 11.19, 11.63], [5.7, 13.21, 12.83], [2.85, 12.99, 12.83], [2.85, 11.08, 12.98], [5.7, 15.12, 12.98], [0.0, 8.96, 13.14], [2.85, 9.18, 13.14], [2.85, 14.11, 14.41], [5.7, 12.09, 14.41], [1.43, 9.07, 14.41], [4.28, 9.07, 14.41], [4.12, 10.98, 14.41], [4.43, 15.22, 14.41], [1.58, 10.98, 14.41], [1.27, 15.22, 14.41], [2.85, 9.18, 15.68], [5.7, 8.96, 15.68], [0.0, 15.12, 15.83], [2.85, 11.08, 15.83], [2.85, 12.99, 15.99], [5.7, 13.21, 15.99], [5.7, 10.08, 17.26], [2.85, 8.06, 17.26], [4.28, 13.1, 17.26], [1.43, 13.1, 17.26], [1.27, 15.01, 17.26], [1.58, 11.19, 17.26], [4.43, 15.01, 17.26], [4.12, 11.19, 17.26], [0.0, 13.21, 18.53], [2.85, 12.99, 18.53], [2.85, 11.08, 18.68], [0.0, 15.12, 18.68], [5.7, 8.96, 18.84], [2.85, 9.18, 18.84], [2.85, 14.11, 20.11], [0.0, 12.09, 20.11], [1.43, 9.07, 20.11], [4.28, 9.07, 20.11], [4.12, 10.98, 20.11], [4.43, 15.22, 20.11], [1.58, 10.98, 20.11], [1.27, 15.22, 20.11], [2.85, 9.18, 21.38], [0.0, 8.96, 21.38], [0.0, 15.12, 21.53], [2.85, 11.08, 21.53], [2.85, 12.99, 21.69], [0.0, 13.21, 21.69], [0.02, 10.06, 22.98], [2.87, 8.07, 23.02], [4.28, 13.1, 22.95], [1.42, 13.13, 22.95], [1.25, 15.01, 22.91], [1.59, 11.19, 22.97], [4.41, 14.99, 22.96], [4.14, 11.18, 22.92], [5.7, 13.21, 24.23], [2.85, 12.96, 24.22], [2.9, 11.07, 24.35], [5.59, 15.1, 24.48], [0.17, 8.99, 24.58], [2.9, 9.22, 24.6], [2.7, 14.15, 25.73], [0.17, 12.13, 25.8], [1.47, 9.07, 25.95], [4.42, 9.02, 25.74], [4.32, 10.98, 25.67], [4.26, 15.27, 25.83], [1.76, 10.99, 25.98], [1.27, 15.31, 25.59], [3.09, 9.22, 27.19], [3.29, 11.23, 27.08], [2.92, 12.97, 27.3], [0.03, 0.91, 46.45], [1.79, 5.37, 46.44], [2.08, 13.15, 46.34], [2.53, 9.22, 46.12], [4.88, 10.68, 45.81], [2.21, 2.55, 45.85], [1.22, 11.78, 44.99], [3.41, 4.35, 45.78], [1.14, 1.24, 45.2], [3.96, 9.29, 45.16], [1.16, 6.71, 44.88], [3.5, 14.28, 45.32], [4.57, 7.57, 45.19], [1.88, 15.72, 44.83], [0.12, 1.82, 43.87], [0.4, 9.37, 43.82], [5.58, 13.17, 44.0], [2.83, 5.21, 43.92], [0.0, 5.26, 43.75], [2.7, 13.15, 43.71], [3.27, 9.69, 43.54], [2.9, 1.66, 43.4], [4.64, 15.66, 42.95], [1.94, 7.47, 42.7], [0.9, 14.54, 42.62], [4.07, 6.38, 42.52], [1.34, 9.2, 42.35], [4.19, 1.23, 42.33], [1.1, 3.93, 42.31], [3.93, 11.99, 42.22], [4.75, 2.97, 41.87], [1.71, 10.99, 41.97], [0.05, 8.87, 41.19], [0.47, 0.82, 41.21], [5.61, 13.31, 41.12], [2.9, 5.22, 41.13], [0.02, 5.23, 40.95], [2.79, 13.29, 40.95], [3.32, 0.88, 40.82], [2.83, 8.92, 40.71], [4.63, 10.96, 40.07], [1.88, 2.93, 40.0], [1.15, 12.03, 39.78], [4.06, 3.97, 39.77], [1.31, 1.2, 39.69], [4.17, 9.24, 39.6], [1.2, 6.47, 39.52], [3.99, 14.53, 39.52], [4.73, 7.51, 39.29], [1.78, 15.6, 39.23], [5.68, 1.52, 38.59], [0.47, 9.57, 38.47], [5.64, 13.27, 38.35], [2.87, 5.21, 38.35], [0.02, 5.21, 38.2], [2.79, 13.28, 38.2], [3.32, 9.57, 38.08], [2.83, 1.52, 37.97], [4.63, 15.6, 37.33], [1.87, 7.51, 37.26], [1.14, 14.53, 37.04], [4.05, 6.47, 37.02], [1.32, 9.25, 36.95], [4.16, 1.2, 36.86], [1.21, 3.97, 36.79], [4.0, 12.04, 36.77], [4.72, 2.94, 36.55], [1.78, 10.97, 36.49], [5.68, 8.92, 35.85], [0.47, 0.87, 35.73], [5.63, 13.3, 35.6], [2.87, 5.23, 35.6], [0.02, 5.23, 35.46], [2.79, 13.29, 35.46], [3.32, 0.88, 35.34], [2.83, 8.92, 35.22], [4.63, 10.96, 34.58], [1.88, 2.93, 34.52], [1.15, 12.03, 34.3], [4.06, 3.97, 34.29], [1.31, 1.2, 34.21], [4.17, 9.24, 34.12], [1.2, 6.47, 34.04], [3.99, 14.53, 34.03], [4.73, 7.51, 33.81], [1.78, 15.6, 33.75], [5.68, 1.52, 33.1], [0.47, 9.57, 32.99], [5.66, 13.29, 32.87], [2.86, 5.23, 32.85], [0.05, 5.21, 32.7], [2.8, 13.27, 32.72], [3.3, 9.55, 32.6], [2.85, 1.55, 32.57], [4.6, 15.6, 31.84], [1.8, 7.55, 31.75], [1.12, 14.59, 31.59], [4.09, 6.48, 31.52], [1.35, 9.3, 31.48], [4.12, 1.22, 31.39], [1.32, 4.01, 31.34], [3.91, 12.05, 31.28], [4.74, 2.94, 31.13], [1.82, 11.06, 31.16], [0.05, 9.23, 30.22], [0.24, 0.89, 30.1], [5.58, 13.35, 30.13], [2.96, 5.2, 30.17], [0.12, 5.22, 30.04], [2.78, 13.32, 29.99], [3.14, 0.97, 29.96], [2.95, 8.99, 29.9], [4.22, 11.01, 28.65], [1.72, 2.8, 28.68], [1.14, 12.13, 28.92], [4.36, 4.02, 28.99], [1.23, 0.91, 28.63], [4.29, 9.02, 28.74], [1.13, 6.36, 28.14], [4.21, 14.36, 28.38], [4.62, 7.28, 28.75], [1.73, 15.36, 28.57], [0.01, 1.05, 27.26], [0.02, 13.15, 27.44], [5.51, 4.99, 27.38], [0.0, 9.17, 27.21]], "relaxed_positions_A": [[3.7, 4.55, 7.31], [3.01, 3.0, 7.65], [2.93, 1.2, 7.52], [2.95, 5.98, 8.51], [5.48, 4.13, 8.57], [1.57, 0.89, 8.79], [4.17, 0.88, 8.93], [4.21, 2.74, 8.98], [4.38, 7.2, 8.83], [1.48, 2.97, 8.58], [1.4, 7.17, 8.72], [2.78, 1.15, 10.14], [0.07, 0.91, 9.85], [0.06, 6.99, 10.01], [2.87, 3.04, 10.28], [2.86, 4.9, 10.26], [0.0, 5.12, 10.23], [0.01, 1.99, 11.52], [2.85, 16.04, 11.62], [4.29, 5.06, 11.55], [1.42, 5.05, 11.54], [1.26, 6.92, 11.55], [1.56, 3.14, 11.58], [4.46, 6.94, 11.57], [4.14, 3.13, 11.63], [5.7, 5.15, 12.83], [2.85, 4.93, 12.83], [2.85, 3.02, 12.98], [5.7, 7.05, 12.98], [0.0, 0.9, 13.14], [2.85, 1.12, 13.14], [2.85, 6.05, 14.41], [5.7, 4.03, 14.41], [1.43, 1.01, 14.41], [4.28, 1.01, 14.41], [4.12, 2.91, 14.41], [4.43, 7.16, 14.41], [1.58, 2.91, 14.41], [1.27, 7.16, 14.41], [2.85, 1.12, 15.68], [5.7, 0.9, 15.68], [0.0, 7.05, 15.83], [2.85, 3.02, 15.83], [2.85, 4.93, 15.99], [5.7, 5.15, 15.99], [5.7, 2.02, 17.26], [2.85, 0.0, 17.26], [4.28, 5.04, 17.26], [1.43, 5.04, 17.26], [1.27, 6.95, 17.26], [1.58, 3.13, 17.26], [4.43, 6.95, 17.26], [4.12, 3.13, 17.26], [0.0, 5.15, 18.53], [2.85, 4.93, 18.53], [2.85, 3.02, 18.68], [0.0, 7.05, 18.68], [5.7, 0.9, 18.84], [2.85, 1.12, 18.84], [2.85, 6.05, 20.11], [0.0, 4.03, 20.11], [1.43, 1.01, 20.11], [4.28, 1.01, 20.11], [4.12, 2.91, 20.11], [4.43, 7.16, 20.11], [1.58, 2.91, 20.11], [1.27, 7.16, 20.11], [2.85, 1.12, 21.38], [0.0, 0.9, 21.38], [0.0, 7.05, 21.53], [2.85, 3.02, 21.53], [2.85, 4.93, 21.69], [0.0, 5.15, 21.69], [5.68, 2.0, 22.97], [2.82, 16.1, 22.96], [4.28, 5.07, 22.95], [1.42, 5.05, 22.95], [1.29, 6.95, 22.99], [1.56, 3.13, 22.92], [4.45, 6.96, 22.94], [4.12, 3.14, 22.97], [0.0, 5.16, 24.23], [2.85, 4.92, 24.22], [2.81, 3.03, 24.33], [0.07, 7.04, 24.47], [5.53, 0.94, 24.6], [2.8, 1.16, 24.49], [3.02, 6.04, 25.78], [5.55, 4.03, 25.76], [1.35, 0.95, 25.66], [4.14, 0.98, 25.87], [3.97, 2.93, 25.9], [4.44, 7.24, 25.66], [1.39, 2.89, 25.66], [1.43, 7.18, 25.92], [2.67, 1.19, 27.06], [2.47, 3.1, 27.06], [2.67, 4.88, 27.34], [3.7, 12.61, 7.31], [3.01, 11.06, 7.65], [2.93, 9.26, 7.52], [2.95, 14.05, 8.51], [5.48, 12.19, 8.57], [1.57, 8.95, 8.79], [4.17, 8.94, 8.93], [4.21, 10.8, 8.98], [4.38, 15.27, 8.83], [1.48, 11.03, 8.58], [1.4, 15.23, 8.72], [2.78, 9.21, 10.14], [0.07, 8.97, 9.85], [0.06, 15.05, 10.01], [2.87, 11.1, 10.28], [2.86, 12.96, 10.26], [0.0, 13.18, 10.23], [0.01, 10.05, 11.52], [2.85, 7.97, 11.62], [4.29, 13.12, 11.55], [1.42, 13.11, 11.54], [1.26, 14.99, 11.55], [1.56, 11.2, 11.58], [4.46, 15.0, 11.57], [4.14, 11.19, 11.63], [5.7, 13.21, 12.83], [2.85, 12.99, 12.83], [2.85, 11.08, 12.98], [5.7, 15.12, 12.98], [0.0, 8.96, 13.14], [2.85, 9.18, 13.14], [2.85, 14.11, 14.41], [5.7, 12.09, 14.41], [1.43, 9.07, 14.41], [4.28, 9.07, 14.41], [4.12, 10.98, 14.41], [4.43, 15.22, 14.41], [1.58, 10.98, 14.41], [1.27, 15.22, 14.41], [2.85, 9.18, 15.68], [5.7, 8.96, 15.68], [0.0, 15.12, 15.83], [2.85, 11.08, 15.83], [2.85, 12.99, 15.99], [5.7, 13.21, 15.99], [5.7, 10.08, 17.26], [2.85, 8.06, 17.26], [4.28, 13.1, 17.26], [1.43, 13.1, 17.26], [1.27, 15.01, 17.26], [1.58, 11.19, 17.26], [4.43, 15.01, 17.26], [4.12, 11.19, 17.26], [0.0, 13.21, 18.53], [2.85, 12.99, 18.53], [2.85, 11.08, 18.68], [0.0, 15.12, 18.68], [5.7, 8.96, 18.84], [2.85, 9.18, 18.84], [2.85, 14.11, 20.11], [0.0, 12.09, 20.11], [1.43, 9.07, 20.11], [4.28, 9.07, 20.11], [4.12, 10.98, 20.11], [4.43, 15.22, 20.11], [1.58, 10.98, 20.11], [1.27, 15.22, 20.11], [2.85, 9.18, 21.38], [0.0, 8.96, 21.38], [0.0, 15.12, 21.53], [2.85, 11.08, 21.53], [2.85, 12.99, 21.69], [0.0, 13.21, 21.69], [0.03, 10.06, 22.97], [2.87, 8.07, 23.0], [4.28, 13.1, 22.95], [1.42, 13.12, 22.95], [1.24, 15.01, 22.93], [1.59, 11.19, 22.99], [4.41, 14.99, 22.98], [4.14, 11.18, 22.93], [5.69, 13.2, 24.24], [2.85, 12.96, 24.23], [2.9, 11.07, 24.36], [5.6, 15.09, 24.48], [0.17, 8.99, 24.6], [2.9, 9.22, 24.6], [2.68, 14.14, 25.74], [0.17, 12.12, 25.8], [1.48, 9.06, 25.95], [4.41, 9.02, 25.74], [4.31, 10.97, 25.69], [4.25, 15.26, 25.88], [1.76, 10.99, 26.0], [1.26, 15.31, 25.62], [3.09, 9.2, 27.2], [3.3, 11.24, 27.11], [2.94, 12.98, 27.32], [0.06, 0.91, 46.44], [1.82, 5.37, 46.44], [2.11, 13.15, 46.34], [2.56, 9.22, 46.12], [4.91, 10.68, 45.8], [2.24, 2.55, 45.85], [1.25, 11.78, 44.99], [3.44, 4.35, 45.77], [1.16, 1.24, 45.2], [3.99, 9.29, 45.16], [1.18, 6.71, 44.88], [3.52, 14.29, 45.32], [4.59, 7.57, 45.19], [1.9, 15.72, 44.83], [0.15, 1.82, 43.87], [0.43, 9.38, 43.81], [5.61, 13.17, 44.0], [2.86, 5.21, 43.92], [0.03, 5.26, 43.75], [2.73, 13.16, 43.71], [3.3, 9.69, 43.54], [2.93, 1.66, 43.39], [4.66, 15.66, 42.95], [1.96, 7.48, 42.7], [0.93, 14.54, 42.62], [4.1, 6.38, 42.51], [1.36, 9.2, 42.35], [4.22, 1.24, 42.33], [1.13, 3.93, 42.31], [3.96, 11.99, 42.22], [4.78, 2.97, 41.87], [1.74, 10.99, 41.96], [0.07, 8.87, 41.19], [0.5, 0.82, 41.2], [5.64, 13.31, 41.11], [2.92, 5.22, 41.12], [0.05, 5.23, 40.94], [2.81, 13.29, 40.94], [3.35, 0.88, 40.82], [2.86, 8.92, 40.71], [4.66, 10.97, 40.06], [1.9, 2.93, 40.0], [1.17, 12.04, 39.78], [4.09, 3.97, 39.77], [1.34, 1.2, 39.69], [4.19, 9.24, 39.6], [1.23, 6.47, 39.52], [4.02, 14.53, 39.52], [4.75, 7.51, 39.29], [1.8, 15.6, 39.23], [5.71, 1.52, 38.59], [0.5, 9.57, 38.47], [5.66, 13.27, 38.35], [2.9, 5.21, 38.35], [0.05, 5.22, 38.2], [2.81, 13.28, 38.2], [3.35, 9.57, 38.08], [2.86, 1.52, 37.97], [4.66, 15.6, 37.32], [1.9, 7.51, 37.26], [1.17, 14.53, 37.03], [4.08, 6.47, 37.02], [1.34, 9.25, 36.95], [4.19, 1.2, 36.86], [1.24, 3.98, 36.79], [4.03, 12.04, 36.77], [4.75, 2.94, 36.55], [1.81, 10.97, 36.49], [5.71, 8.92, 35.84], [0.49, 0.88, 35.73], [5.66, 13.3, 35.6], [2.89, 5.23, 35.6], [0.05, 5.23, 35.46], [2.81, 13.29, 35.46], [3.35, 0.88, 35.34], [2.86, 8.92, 35.22], [4.66, 10.97, 34.58], [1.9, 2.93, 34.52], [1.17, 12.04, 34.29], [4.09, 3.97, 34.28], [1.34, 1.2, 34.21], [4.19, 9.24, 34.12], [1.23, 6.47, 34.04], [4.02, 14.53, 34.03], [4.75, 7.51, 33.81], [1.8, 15.6, 33.74], [5.71, 1.52, 33.1], [0.5, 9.57, 32.99], [5.69, 13.29, 32.88], [2.88, 5.23, 32.85], [0.08, 5.2, 32.72], [2.83, 13.27, 32.72], [3.33, 9.53, 32.6], [2.87, 1.55, 32.58], [4.6, 15.61, 31.85], [1.82, 7.55, 31.73], [1.15, 14.58, 31.57], [4.1, 6.48, 31.51], [1.37, 9.3, 31.47], [4.14, 1.22, 31.4], [1.34, 4.0, 31.36], [3.93, 12.07, 31.26], [4.77, 2.95, 31.15], [1.86, 11.06, 31.17], [0.07, 9.26, 30.22], [0.27, 0.88, 30.12], [5.59, 13.38, 30.12], [2.99, 5.2, 30.16], [0.14, 5.22, 30.06], [2.76, 13.35, 30.0], [3.17, 1.0, 29.95], [2.97, 8.98, 29.89], [4.21, 11.02, 28.68], [1.68, 2.8, 28.68], [1.17, 12.16, 28.94], [4.39, 4.02, 29.01], [1.23, 0.92, 28.64], [4.3, 9.02, 28.73], [1.15, 6.37, 28.17], [4.26, 14.42, 28.31], [4.65, 7.28, 28.82], [1.76, 15.37, 28.56], [-0.0, 1.05, 27.28], [0.05, 13.16, 27.43], [5.51, 5.01, 27.4], [-0.01, 9.17, 27.23]], "largest_force_eV_per_A": 0.03}, "notes_on_the_results": {"warnings": ["MgAl₂O₄'s bare levels, and so the dipole, are those of its partly filled plane, and may be far from a real surface's. So may the line-up, where the crystals hardly bond.", "Bi₂MoO₆'s bare levels, and so the dipole, are those of its partly filled plane, and may be far from a real surface's. So may the line-up, where the crystals hardly bond.", "The joined cell has rearranged, moving an atom of O in Bi₂MoO₆ by 2.4 Å, and another search could end elsewhere."]}, "run_times": ["structure search with the learned potential PET-MAD and D3 (322 atoms): 2,044 s on 16 vCPUs (AMD EPYC).", "r²SCAN+rVV10 potentials and edges of a bulk crystal in our DFT code, 2 runs (14 to 36 atoms): 4 to 11 s each on 16 vCPUs (AMD EPYC).", "HSE06 band edges of a bulk crystal in our DFT code (14 atoms): 11 s on 16 vCPUs (Intel Xeon).", "HSE06 band edges of a bulk crystal in our DFT code (36 atoms): 47 s on 60 vCPUs (AMD EPYC).", "r²SCAN+rVV10 relaxation of a slab in our DFT code, 7 runs (126 to 322 atoms): 224 to 3,638 s each on 16 vCPUs (AMD EPYC, Intel Xeon).", "r²SCAN+rVV10 single point of a slab in our DFT code, 7 runs (126 to 322 atoms): 105 to 820 s each on 16 vCPUs (AMD EPYC, Intel Xeon)."]}